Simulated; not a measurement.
{"material": "P6₃mc CdSe(11-20) on 4H SiC(11-20)", "family": "junctions of semiconductors and insulators", "design": {"substrate": "SiC 4H", "film": "CdSe", "fit": 1}, "method": "One abrupt interface between two stoichiometric slabs in vacuum, at 0 K, with the film strained to the substrate. Indices are on the axes of each space group's standard setting. Each crystal was relaxed beforehand in r²SCAN+rVV10 in VASP. The learned potential PET-MAD ranked its faces and endings, and with D3 chose the arrangement, and but for magnetic metals and some other magnets set the film's thinning and inner displacements and each slab's far face, which DFT holds as they are. r²SCAN+rVV10 in our DFT code (PAW, 480 eV, dipole correction) relaxed up to 6 Å on each side of the interface, and the same atoms of each slab alone, for up to three pairs of endings. The values are those of the pair with the highest work of separation less the cost of its two cuts, which is the potential's less what the bare slabs gain in DFT. Band edges are those of the unstrained bulk crystals in HSE06, plus any spin–orbit shift from r²SCAN in VASP, lined up by the atoms' potentials in each slab's middle, and followed to the interface along any field there.", "check_against_measurements": {"summary": "The valence offsets were compared with published measurements on 103 pairs, whatever face was measured, and the conduction offsets on 40, many of them derived from measured gaps. They were 0.91 and 0.93 eV off (root mean square). Half of the valence offsets were within 0.38 eV, but 19 missed by over 1 eV, and the worst by 3.9 eV. Sorted afterwards, those with a face that is said to be made neutral by a partly filled plane, or with a warning of a field, did no better than predicting no change, and those with a gap of over 6 eV were about 1.2 eV off. The work and the dipole are unchecked. About a fifth of the library was added after this comparison: most of its magnets, ordered alloys and semimetals, every crystal of over 24 atoms, and those with Pr, Nd or a noble gas.", "properties": {"valence offset": {"bar": "missed, with a mean error in a change of 0.92 eV, against a bar of 0.35 and 1.76 for predicting no change", "least_change_taken_as_resolved": "0.95 eV"}, "conduction offset": {"bar": "missed, with a mean error in a change of 0.70 eV, against a bar of 0.35 and 1.42 for predicting no change", "least_change_taken_as_resolved": "0.95 eV"}}}, "warnings": ["Nothing tests how far the two crystals would react in time, or whether this interface could be grown. Other faces, endings or oxygen contents can give very different values."], "substrate": {"formula": "SiC", "space_group": "P6_3mc (4H)", "lattice_lengths_A": [3.074, 3.074, 10.063], "face": "(11-20)", "cells_in_the_ending": 1, "outer_planes_before_relaxing": "Si₄C₄, Si₄C₄ at 1.5 Å", "on_the_relaxed_bare_face": "each element's outermost atom lies at a depth of 0.0 Å for C and 0.2 Å for Si", "hse06_gap_eV": 3.14, "r2scan_rvv10_gap_without_spin_orbit_coupling_eV": 2.57, "spin_orbit_coupling_included": false, "bare_ionisation_energy_eV": 6.57, "bare_electron_affinity_eV": 3.43}, "film": {"formula": "CdSe", "space_group": "P6_3mc", "lattice_lengths_A": [4.328, 4.328, 7.049], "face": "(11-20)", "cells_in_the_ending": 1, "outer_planes_before_relaxing": "Cd₂Se₂, Cd₂Se₂ at 2.2 Å", "on_the_relaxed_bare_face": "each element's outermost atom lies at a depth of 0.0 Å for Se and 0.7 Å for Cd", "note": "The lattice lengths are the unstrained crystal's, and the bare levels the strained film's.", "hse06_gap_eV": 1.46, "r2scan_rvv10_gap_without_spin_orbit_coupling_eV": 1.08, "spin_orbit_coupling_included": true, "bare_ionisation_energy_eV": 6.14, "bare_electron_affinity_eV": 4.69}, "fit": "2 cells of CdSe(11-20) on 2 of SiC(11-20), with [1-10-1] along [0001], in 107.2 Å² and 280 atoms; the film is strained by +5.0% and −3.4% in the plane and −0.4% along its normal", "values": {"valence_offset_eV": -0.22, "conduction_offset_eV": -1.9, "work_of_separation_J_per_m2": 0.94, "shortest_distance_across_A": 2.28, "interface_dipole_eV": -0.65, "alignment": "staggered (type II), with the lower conduction edge in CdSe and the higher valence edge in SiC"}, "standard_errors": {}, "definitions": {"valence_offset_eV": "The film's valence edge less the substrate's.", "conduction_offset_eV": "The film's conduction edge less the substrate's.", "work_of_separation_J_per_m2": "The energy to part the interface into two relaxed slabs, with the film still strained.", "shortest_distance_across_A": "The shortest distance between an atom of the substrate and one of the film.", "interface_dipole_eV": "How far joining raises the film's levels against the substrate's, from where a common vacuum level puts them."}, "search": ["the learned potential PET-MAD, with D3's dispersion, relaxed 32 placings, and has a work of separation of 0.94 J/m² for this one", "SiC ends, before relaxing and in one cell of its face, in Si₄C₄, Si₄C₄ at 1.5 Å", "CdSe ends, before relaxing and in one cell of its face, in Cd₂Se₂, Cd₂Se₂ at 2.2 Å"], "other_endings": [], "bonding": "shortest distance across 2.28 Å (Cd–C, the film's atom first); contacts within 1.17 times their covalent radii and 0.7 Å of both atoms' shortest: Cd–C 3.7 per nm² at 2.28–2.38 Å, Se–Si 3.7 per nm² at 2.37–2.40 Å, Cd–Si 2.8 per nm² at 2.89–2.97 Å", "structure": {"cell_A": [[0.0, 10.063, 0.0], [-10.649, 0.0, 0.0], [0.0, 0.0, 53.76]], "symbols": "Si Si Si Si C C C C Si Si Si Si C C C C Si Si Si Si C C C C Si Si Si Si C C C C Si Si Si Si C C C C Si Si Si Si C C C C Si Si Si Si C C C C Si Si Si Si C C C C Si Si Si Si C C C C Si Si Si Si C C C C Si Si Si Si C C C C Si Si Si Si C C C C Si Si Si Si C C C C Si Si Si Si C C C C Si Si Si Si C C C C Si Si Si Si C C C C Si Si Si Si C C C C Si Si Si Si C C C C Si Si Si Si C C C C Si Si Si Si C C C C Si Si Si Si C C C C Si Si Si Si C C C C Si Si Si Si C C C C Si Si Si Si C C C C Cd Cd Se Se Cd Cd Se Se Cd Cd Se Se Cd Cd Se Se Cd Cd Se Se Cd Cd Se Se Cd Cd Se Se Cd Cd Se Se Cd Cd Se Se Cd Cd Se Se Cd Cd Se Se Cd Cd Se Se Cd Cd Se Se Cd Cd Se Se Cd Cd Se Se Cd Cd Se Se Cd Cd Se Se Cd Cd Se Se Cd Cd Se Se Cd Cd Se Se Cd Cd Se Se Cd Cd Se Se", "substrate_atoms": 192, "positions_from_the_learned_potential_A": [[-2.47, 0.12, 6.85], [-2.86, 5.15, 6.85], [-4.24, 2.62, 6.87], [-1.08, 7.65, 6.88], [-2.68, 1.85, 6.61], [-2.65, 6.88, 6.61], [-4.42, 4.35, 6.69], [-0.91, 9.38, 6.69], [-5.31, 10.05, 8.12], [-5.35, 5.02, 8.12], [-1.78, 2.51, 8.1], [-3.55, 7.54, 8.1], [-5.35, 1.87, 8.14], [-5.3, 6.9, 8.14], [-1.77, 4.39, 8.14], [-3.56, 9.42, 8.14], [-2.65, 10.06, 9.71], [-2.68, 5.03, 9.71], [-4.44, 2.52, 9.71], [-0.89, 7.55, 9.71], [-2.66, 1.89, 9.68], [-2.67, 6.92, 9.68], [-4.45, 4.41, 9.69], [-0.87, 9.44, 9.7], [-5.32, 10.06, 11.23], [-5.33, 5.03, 11.23], [-1.78, 2.51, 11.23], [-3.55, 7.54, 11.23], [-5.33, 1.88, 11.23], [-5.32, 6.91, 11.23], [-1.78, 4.41, 11.23], [-3.55, 9.44, 11.23], [-2.66, 10.06, 12.77], [-2.66, 5.03, 12.77], [-4.44, 2.52, 12.77], [-0.89, 7.55, 12.77], [-2.66, 1.88, 12.77], [-2.66, 6.92, 12.77], [-4.44, 4.41, 12.77], [-0.89, 9.44, 12.77], [-5.32, 10.06, 14.3], [-5.32, 5.03, 14.3], [-1.77, 2.52, 14.3], [-3.55, 7.55, 14.3], [-5.32, 1.88, 14.3], [-5.32, 6.92, 14.3], [-1.77, 4.41, 14.3], [-3.55, 9.44, 14.3], [-2.66, 10.06, 15.84], [-2.66, 5.03, 15.84], [-4.44, 2.52, 15.84], [-0.89, 7.55, 15.84], [-2.66, 1.88, 15.84], [-2.66, 6.92, 15.84], [-4.44, 4.41, 15.84], [-0.89, 9.44, 15.84], [-5.32, 10.06, 17.38], [-5.32, 5.03, 17.38], [-1.77, 2.52, 17.38], [-3.55, 7.55, 17.38], [-5.32, 1.88, 17.38], [-5.32, 6.92, 17.38], [-1.77, 4.41, 17.38], [-3.55, 9.44, 17.38], [-2.66, 10.06, 18.92], [-2.67, 5.02, 18.91], [-4.44, 2.52, 18.91], [-0.88, 7.55, 18.92], [-2.66, 1.88, 18.91], [-2.65, 6.91, 18.9], [-4.44, 4.41, 18.93], [-0.88, 9.44, 18.93], [-5.32, 10.06, 20.46], [-5.33, 5.03, 20.47], [-1.77, 2.52, 20.43], [-3.54, 7.54, 20.41], [-5.32, 1.89, 20.45], [-5.32, 6.92, 20.44], [-1.8, 4.4, 20.44], [-3.54, 9.44, 20.45], [-2.63, 10.05, 22.02], [-2.69, 5.01, 22.02], [-4.41, 2.52, 22.0], [-0.89, 7.57, 22.05], [-2.66, 1.87, 22.0], [-2.64, 6.89, 21.97], [-4.46, 4.4, 22.05], [-0.88, 9.44, 22.05], [-5.28, 0.01, 23.5], [-5.44, 5.1, 23.54], [-1.55, 2.65, 23.27], [-3.79, 7.6, 23.18], [-5.29, 1.84, 23.49], [-5.35, 6.89, 23.48], [-1.78, 4.37, 23.45], [-3.59, 9.35, 23.42], [-7.8, 0.12, 6.85], [-8.18, 5.15, 6.85], [-9.57, 2.62, 6.87], [-6.41, 7.65, 6.88], [-8.0, 1.85, 6.61], [-7.97, 6.88, 6.61], [-9.75, 4.35, 6.69], [-6.23, 9.38, 6.69], [-10.63, 10.05, 8.12], [-0.02, 5.02, 8.12], [-7.1, 2.51, 8.1], [-8.87, 7.54, 8.1], [-0.02, 1.87, 8.14], [-10.63, 6.9, 8.14], [-7.1, 4.39, 8.14], [-8.88, 9.42, 8.14], [-7.98, 10.06, 9.71], [-8.0, 5.03, 9.71], [-9.76, 2.52, 9.71], [-6.21, 7.55, 9.71], [-7.98, 1.89, 9.68], [-7.99, 6.92, 9.68], [-9.78, 4.41, 9.69], [-6.2, 9.44, 9.7], [-10.65, 10.06, 11.23], [-0.0, 5.03, 11.23], [-7.1, 2.51, 11.23], [-8.87, 7.54, 11.23], [-0.0, 1.88, 11.23], [-10.65, 6.91, 11.23], [-7.1, 4.41, 11.23], [-8.87, 9.44, 11.23], [-7.99, 10.06, 12.77], [-7.99, 5.03, 12.77], [-9.76, 2.52, 12.77], [-6.21, 7.55, 12.77], [-7.99, 1.88, 12.77], [-7.99, 6.92, 12.77], [-9.76, 4.41, 12.77], [-6.21, 9.44, 12.77], [-10.65, 10.06, 14.3], [-10.65, 5.03, 14.3], [-7.1, 2.52, 14.3], [-8.87, 7.55, 14.3], [-10.65, 1.88, 14.3], [-10.65, 6.92, 14.3], [-7.1, 4.41, 14.3], [-8.87, 9.44, 14.3], [-7.99, 10.06, 15.84], [-7.99, 5.03, 15.84], [-9.76, 2.52, 15.84], [-6.21, 7.55, 15.84], [-7.99, 1.88, 15.84], [-7.99, 6.92, 15.84], [-9.76, 4.41, 15.84], [-6.21, 9.44, 15.84], [-10.65, 10.06, 17.38], [-10.65, 5.03, 17.38], [-7.1, 2.52, 17.38], [-8.87, 7.55, 17.38], [-10.65, 1.88, 17.38], [-10.65, 6.92, 17.38], [-7.1, 4.41, 17.38], [-8.87, 9.44, 17.38], [-7.99, 10.06, 18.91], [-7.99, 5.02, 18.91], [-9.77, 2.52, 18.92], [-6.21, 7.55, 18.91], [-7.99, 1.88, 18.9], [-7.98, 6.91, 18.9], [-9.77, 4.41, 18.93], [-6.21, 9.44, 18.92], [-10.64, 10.06, 20.48], [-0.02, 5.03, 20.48], [-7.1, 2.51, 20.4], [-8.88, 7.54, 20.4], [-10.64, 1.89, 20.46], [-0.01, 6.92, 20.47], [-7.11, 4.4, 20.45], [-8.87, 9.43, 20.43], [-7.98, 10.04, 22.0], [-8.04, 5.01, 22.0], [-9.77, 2.52, 22.04], [-6.22, 7.54, 22.01], [-8.0, 1.85, 21.95], [-7.96, 6.88, 21.95], [-9.78, 4.4, 22.04], [-6.22, 9.42, 22.01], [-10.53, 0.1, 23.54], [-0.12, 5.08, 23.55], [-6.89, 2.59, 23.18], [-9.05, 7.68, 23.18], [-10.63, 1.89, 23.52], [-10.61, 6.9, 23.52], [-7.11, 4.32, 23.44], [-8.89, 9.39, 23.43], [-9.96, 7.72, 46.46], [-3.11, 9.12, 46.46], [-0.71, 9.76, 47.15], [-5.27, 0.29, 47.13], [-1.37, 5.19, 44.92], [-0.48, 1.05, 44.92], [-3.33, 7.06, 44.84], [-2.55, 2.82, 44.84], [-9.4, 7.73, 42.66], [-3.16, 8.58, 42.66], [-0.69, 9.58, 42.73], [-5.17, 0.29, 42.72], [-1.37, 5.19, 40.55], [-0.49, 1.0, 40.55], [-3.34, 7.02, 40.55], [-2.48, 2.8, 40.55], [-9.36, 7.71, 38.4], [-3.15, 8.55, 38.39], [-0.68, 9.53, 38.4], [-5.15, 0.28, 38.4], [-1.37, 5.19, 36.24], [-0.49, 1.0, 36.24], [-3.34, 7.02, 36.24], [-2.48, 2.8, 36.24], [-9.36, 7.71, 34.09], [-3.15, 8.55, 34.09], [-0.68, 9.53, 34.09], [-5.15, 0.28, 34.09], [-1.37, 5.19, 31.93], [-0.49, 1.0, 31.93], [-3.34, 7.02, 31.93], [-2.48, 2.8, 31.93], [-9.46, 7.59, 29.88], [-3.02, 8.62, 29.87], [-0.57, 9.61, 29.74], [-5.15, 0.22, 29.78], [-1.65, 4.99, 27.6], [-0.24, 1.31, 27.72], [-3.19, 7.15, 27.65], [-2.58, 2.54, 27.57], [-10.1, 7.34, 25.85], [-3.11, 8.89, 25.67], [-0.63, 9.64, 25.74], [-5.64, 9.74, 25.8], [-4.64, 2.69, 46.46], [-8.43, 4.09, 46.46], [-6.03, 4.73, 47.15], [-10.59, 5.32, 47.13], [-6.69, 0.16, 44.92], [-5.81, 6.08, 44.92], [-8.66, 2.03, 44.84], [-7.87, 7.85, 44.84], [-4.07, 2.7, 42.66], [-8.48, 3.54, 42.66], [-6.02, 4.54, 42.73], [-10.49, 5.32, 42.72], [-6.7, 0.16, 40.55], [-5.81, 6.03, 40.55], [-8.67, 1.99, 40.55], [-7.81, 7.83, 40.55], [-4.04, 2.68, 38.4], [-8.48, 3.51, 38.39], [-6.0, 4.5, 38.4], [-10.47, 5.31, 38.4], [-6.7, 0.16, 36.24], [-5.81, 6.03, 36.24], [-8.67, 1.99, 36.24], [-7.81, 7.83, 36.24], [-4.04, 2.68, 34.09], [-8.48, 3.51, 34.09], [-6.0, 4.5, 34.09], [-10.47, 5.31, 34.09], [-6.7, 0.16, 31.93], [-5.81, 6.03, 31.93], [-8.67, 1.99, 31.93], [-7.81, 7.83, 31.93], [-4.07, 2.65, 29.81], [-8.43, 3.6, 29.86], [-5.95, 4.57, 29.73], [-10.58, 5.21, 29.72], [-7.12, 0.02, 28.01], [-5.74, 6.38, 27.77], [-8.43, 2.2, 27.6], [-8.05, 7.66, 27.62], [-4.4, 2.09, 25.62], [-7.67, 4.0, 25.68], [-5.02, 4.63, 25.82], [-10.2, 4.7, 25.82]], "relaxed_positions_A": [[-2.47, 0.12, 6.85], [-2.86, 5.15, 6.85], [-4.24, 2.62, 6.87], [-1.08, 7.65, 6.88], [-2.68, 1.85, 6.61], [-2.65, 6.88, 6.61], [-4.42, 4.35, 6.69], [-0.91, 9.38, 6.69], [-5.31, 10.05, 8.12], [-5.35, 5.02, 8.12], [-1.78, 2.51, 8.1], [-3.55, 7.54, 8.1], [-5.35, 1.87, 8.14], [-5.3, 6.9, 8.14], [-1.77, 4.39, 8.14], [-3.56, 9.42, 8.14], [-2.65, 10.06, 9.71], [-2.68, 5.03, 9.71], [-4.44, 2.52, 9.71], [-0.89, 7.55, 9.71], [-2.66, 1.89, 9.68], [-2.67, 6.92, 9.68], [-4.45, 4.41, 9.69], [-0.87, 9.44, 9.7], [-5.32, 10.06, 11.23], [-5.33, 5.03, 11.23], [-1.78, 2.51, 11.23], [-3.55, 7.54, 11.23], [-5.33, 1.88, 11.23], [-5.32, 6.91, 11.23], [-1.78, 4.41, 11.23], [-3.55, 9.44, 11.23], [-2.66, 10.06, 12.77], [-2.66, 5.03, 12.77], [-4.44, 2.52, 12.77], [-0.89, 7.55, 12.77], [-2.66, 1.88, 12.77], [-2.66, 6.92, 12.77], [-4.44, 4.41, 12.77], [-0.89, 9.44, 12.77], [-5.32, 10.06, 14.3], [-5.32, 5.03, 14.3], [-1.77, 2.52, 14.3], [-3.55, 7.55, 14.3], [-5.32, 1.88, 14.3], [-5.32, 6.92, 14.3], [-1.77, 4.41, 14.3], [-3.55, 9.44, 14.3], [-2.66, 10.06, 15.84], [-2.66, 5.03, 15.84], [-4.44, 2.52, 15.84], [-0.89, 7.55, 15.84], [-2.66, 1.88, 15.84], [-2.66, 6.92, 15.84], [-4.44, 4.41, 15.84], [-0.89, 9.44, 15.84], [-5.32, 10.06, 17.38], [-5.32, 5.03, 17.38], [-1.77, 2.52, 17.38], [-3.55, 7.55, 17.38], [-5.32, 1.88, 17.38], [-5.32, 6.92, 17.38], [-1.77, 4.41, 17.38], [-3.55, 9.44, 17.38], [-2.66, 10.06, 18.91], [-2.66, 5.02, 18.91], [-4.43, 2.51, 18.91], [-0.88, 7.55, 18.92], [-2.66, 1.88, 18.91], [-2.66, 6.91, 18.91], [-4.44, 4.41, 18.93], [-0.88, 9.44, 18.93], [-5.31, 10.06, 20.46], [-5.34, 5.03, 20.48], [-1.76, 2.51, 20.44], [-3.55, 7.54, 20.42], [-5.31, 1.88, 20.45], [-5.33, 6.92, 20.45], [-1.8, 4.4, 20.45], [-3.54, 9.44, 20.45], [-2.63, 10.04, 22.01], [-2.68, 5.0, 22.02], [-4.41, 2.52, 22.0], [-0.88, 7.56, 22.06], [-2.67, 1.86, 22.0], [-2.63, 6.88, 21.98], [-4.46, 4.39, 22.05], [-0.88, 9.44, 22.06], [-5.28, -0.01, 23.5], [-5.43, 5.11, 23.55], [-1.57, 2.62, 23.3], [-3.78, 7.58, 23.21], [-5.3, 1.83, 23.5], [-5.37, 6.9, 23.52], [-1.77, 4.36, 23.45], [-3.59, 9.33, 23.42], [-7.8, 0.12, 6.85], [-8.18, 5.15, 6.85], [-9.57, 2.62, 6.87], [-6.41, 7.65, 6.88], [-8.0, 1.85, 6.61], [-7.97, 6.88, 6.61], [-9.75, 4.35, 6.69], [-6.23, 9.38, 6.69], [-10.63, 10.05, 8.12], [-0.02, 5.02, 8.12], [-7.1, 2.51, 8.1], [-8.87, 7.54, 8.1], [-0.02, 1.87, 8.14], [-10.63, 6.9, 8.14], [-7.1, 4.39, 8.14], [-8.88, 9.42, 8.14], [-7.98, 10.06, 9.71], [-8.0, 5.03, 9.71], [-9.76, 2.52, 9.71], [-6.21, 7.55, 9.71], [-7.98, 1.89, 9.68], [-7.99, 6.92, 9.68], [-9.78, 4.41, 9.69], [-6.2, 9.44, 9.7], [-10.65, 10.06, 11.23], [-0.0, 5.03, 11.23], [-7.1, 2.51, 11.23], [-8.87, 7.54, 11.23], [-0.0, 1.88, 11.23], [-10.65, 6.91, 11.23], [-7.1, 4.41, 11.23], [-8.87, 9.44, 11.23], [-7.99, 10.06, 12.77], [-7.99, 5.03, 12.77], [-9.76, 2.52, 12.77], [-6.21, 7.55, 12.77], [-7.99, 1.88, 12.77], [-7.99, 6.92, 12.77], [-9.76, 4.41, 12.77], [-6.21, 9.44, 12.77], [-10.65, 10.06, 14.3], [-10.65, 5.03, 14.3], [-7.1, 2.52, 14.3], [-8.87, 7.55, 14.3], [-10.65, 1.88, 14.3], [-10.65, 6.92, 14.3], [-7.1, 4.41, 14.3], [-8.87, 9.44, 14.3], [-7.99, 10.06, 15.84], [-7.99, 5.03, 15.84], [-9.76, 2.52, 15.84], [-6.21, 7.55, 15.84], [-7.99, 1.88, 15.84], [-7.99, 6.92, 15.84], [-9.76, 4.41, 15.84], [-6.21, 9.44, 15.84], [-10.65, 10.06, 17.38], [-10.65, 5.03, 17.38], [-7.1, 2.52, 17.38], [-8.87, 7.55, 17.38], [-10.65, 1.88, 17.38], [-10.65, 6.92, 17.38], [-7.1, 4.41, 17.38], [-8.87, 9.44, 17.38], [-7.99, 10.06, 18.91], [-7.99, 5.03, 18.91], [-9.77, 2.51, 18.92], [-6.21, 7.54, 18.91], [-7.99, 1.88, 18.9], [-7.98, 6.91, 18.9], [-9.77, 4.41, 18.93], [-6.21, 9.44, 18.92], [-10.64, 10.06, 20.48], [-0.02, 5.03, 20.48], [-7.09, 2.51, 20.41], [-8.88, 7.54, 20.42], [-10.63, 1.89, 20.46], [-0.01, 6.92, 20.47], [-7.11, 4.4, 20.45], [-8.86, 9.43, 20.43], [-7.98, 10.03, 22.0], [-8.03, 5.0, 22.0], [-9.77, 2.52, 22.05], [-6.21, 7.54, 22.02], [-8.0, 1.85, 21.96], [-7.96, 6.88, 21.96], [-9.78, 4.4, 22.05], [-6.22, 9.42, 22.01], [-10.53, 0.1, 23.54], [-0.12, 5.07, 23.55], [-6.9, 2.57, 23.21], [-9.02, 7.66, 23.22], [-10.62, 1.89, 23.54], [-10.61, 6.89, 23.54], [-7.1, 4.31, 23.44], [-8.89, 9.38, 23.43], [-9.97, 7.75, 46.47], [-3.12, 9.15, 46.46], [-0.72, 9.79, 47.16], [-5.28, 0.32, 47.14], [-1.38, 5.22, 44.93], [-0.49, 1.08, 44.92], [-3.34, 7.09, 44.84], [-2.56, 2.85, 44.85], [-9.4, 7.76, 42.67], [-3.17, 8.61, 42.67], [-0.7, 9.61, 42.74], [-5.18, 0.32, 42.72], [-1.38, 5.22, 40.56], [-0.5, 1.03, 40.56], [-3.35, 7.05, 40.56], [-2.49, 2.83, 40.56], [-9.37, 7.74, 38.4], [-3.16, 8.57, 38.4], [-0.69, 9.56, 38.4], [-5.15, 0.31, 38.4], [-1.38, 5.22, 36.25], [-0.5, 1.03, 36.25], [-3.35, 7.05, 36.25], [-2.49, 2.83, 36.25], [-9.37, 7.74, 34.09], [-3.16, 8.57, 34.09], [-0.69, 9.56, 34.09], [-5.15, 0.31, 34.09], [-1.38, 5.22, 31.94], [-0.5, 1.03, 31.94], [-3.35, 7.05, 31.94], [-2.49, 2.83, 31.94], [-9.47, 7.61, 29.88], [-3.02, 8.66, 29.86], [-0.56, 9.64, 29.75], [-5.16, 0.24, 29.8], [-1.65, 5.02, 27.62], [-0.24, 1.36, 27.74], [-3.18, 7.18, 27.67], [-2.58, 2.56, 27.59], [-10.19, 7.33, 25.84], [-3.09, 8.94, 25.66], [-0.61, 9.68, 25.78], [-5.62, 9.74, 25.83], [-4.64, 2.72, 46.47], [-8.44, 4.12, 46.46], [-6.04, 4.76, 47.16], [-10.6, 5.35, 47.14], [-6.7, 0.19, 44.93], [-5.82, 6.11, 44.92], [-8.66, 2.06, 44.84], [-7.88, 7.88, 44.85], [-4.08, 2.73, 42.67], [-8.49, 3.57, 42.67], [-6.02, 4.57, 42.74], [-10.5, 5.35, 42.72], [-6.71, 0.19, 40.56], [-5.82, 6.06, 40.56], [-8.67, 2.02, 40.56], [-7.82, 7.86, 40.56], [-4.04, 2.7, 38.4], [-8.48, 3.54, 38.4], [-6.01, 4.53, 38.4], [-10.48, 5.34, 38.4], [-6.71, 0.19, 36.25], [-5.82, 6.06, 36.25], [-8.67, 2.02, 36.25], [-7.82, 7.86, 36.25], [-4.04, 2.7, 34.09], [-8.48, 3.54, 34.09], [-6.01, 4.53, 34.09], [-10.48, 5.34, 34.09], [-6.71, 0.19, 31.94], [-5.82, 6.06, 31.94], [-8.67, 2.02, 31.94], [-7.82, 7.86, 31.94], [-4.09, 2.68, 29.8], [-8.42, 3.63, 29.85], [-5.95, 4.61, 29.74], [-10.59, 5.22, 29.74], [-7.13, 0.0, 28.01], [-5.73, 6.43, 27.73], [-8.42, 2.2, 27.61], [-8.07, 7.65, 27.64], [-4.35, 2.11, 25.56], [-7.68, 4.04, 25.67], [-5.02, 4.64, 25.85], [-10.21, 4.67, 25.84]], "largest_force_eV_per_A": 0.042}, "run_times": ["structure search with the learned potential PET-MAD and D3 (280 atoms): 977 s on 16 vCPUs (AMD EPYC).", "r²SCAN+rVV10 potentials and edges of a bulk crystal in our DFT code, 2 runs (4 to 8 atoms): 6 to 9 s each on 16 vCPUs (AMD EPYC).", "HSE06 band edges of a bulk crystal in our DFT code, 2 runs (4 to 8 atoms): 6 to 26 s each on 16 vCPUs (AMD EPYC, Intel Xeon).", "r²SCAN+rVV10 relaxation of a slab in our DFT code, 3 runs (88 to 280 atoms): 75 to 1,103 s each on 16 vCPUs (AMD EPYC, Intel Xeon).", "r²SCAN+rVV10 single point of a slab in our DFT code, 3 runs (88 to 280 atoms): 62 to 368 s each on 16 vCPUs (Intel Xeon)."]}